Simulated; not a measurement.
{"series": "Ordered monolayers: R–SH → RS* + ½ H₂; bare Ag(111); 3.47 molecules per nm²", "what_changes": "the tail", "about": "These values are gathered from the members' own records, and the series may have further members that aren't given here. A pair of members is compared in the methods that have both. The methods disagree on it if two put it in opposite orders, each by more than any stated margin, and it's otherwise too close to tell if one is within that margin. Signs are counted likewise. A percentage is null where the mean size is within the margin. Agreement between methods doesn't show that they're right.", "quantities": [{"quantity": "the energy of the equation, per molecule, in eV", "methods_and_checks": ["Plane-wave PAW DFT in VASP 6.6.1, at 0 K with no vibrations. rev-vdW-DF2 relaxed the structures, and r²SCAN+rVV10, optB88-vdW and BEEF-vdW are single points on those. These calculations missed our marks against measured monolayers, as their changes of work function are off by 69 to 87%, mostly too negative, and their energies are unchecked. A second, harder search of 55 random layers found a packing over 0.1 eV lower for 3 of them, by up to 0.3 eV (16%). It moved their changes of work function, which depend strongly on the packing, by about 0.14 eV (12%) on average, and by up to 1.6 eV."], "members": [{"member": "R = 1H,1H,2H,2H-perfluorohexyl", "rev-vdW-DF2": -1.12, "r²SCAN+rVV10": -1.38, "optB88-vdW": -1.42, "BEEF-vdW": -0.88}, {"member": "R = pentafluorophenyl", "rev-vdW-DF2": -1.01, "r²SCAN+rVV10": -1.31, "optB88-vdW": -1.22, "BEEF-vdW": -0.69}, {"member": "R = phenyl", "rev-vdW-DF2": -1.0, "r²SCAN+rVV10": -1.19, "optB88-vdW": -1.13, "BEEF-vdW": -0.54}, {"member": "R = benzyl", "rev-vdW-DF2": -1.01, "r²SCAN+rVV10": -1.22, "optB88-vdW": -1.16, "BEEF-vdW": -0.5}, {"member": "R = 1H,1H,2H,2H-perfluorodecyl", "rev-vdW-DF2": -1.37, "r²SCAN+rVV10": -1.73, "optB88-vdW": -1.91, "BEEF-vdW": -1.27}, {"member": "R = 12,12,12-trifluorododecyl", "rev-vdW-DF2": -1.72, "r²SCAN+rVV10": -1.89, "optB88-vdW": -2.15, "BEEF-vdW": -1.21}, {"member": "R = biphenyl-4-yl", "rev-vdW-DF2": -1.4, "r²SCAN+rVV10": -1.63, "optB88-vdW": -1.68, "BEEF-vdW": -0.8}], "agreement": {"margin": 0.1, "all methods": {"on_each_member's_sign": {"agree": 7, "disagree": 0}, "on_each_pair's_order": {"agree": 14, "disagree": 0, "too_close_to_tell": 7}}, "r²SCAN+rVV10 against rev-vdW-DF2": {"on_each_member's_sign": {"agree": 7, "disagree": 0}, "on_each_pair's_order": {"agree": 16, "disagree": 0, "too_close_to_tell": 5}, "mean_difference": -0.246, "mean_absolute_difference_as_percent_of_the_mean_size": 19.9, "mean_absolute_difference_in_changes_between_members_as_percent_of_their_mean_size": 25.5}, "optB88-vdW against rev-vdW-DF2": {"on_each_member's_sign": {"agree": 7, "disagree": 0}, "on_each_pair's_order": {"agree": 17, "disagree": 0, "too_close_to_tell": 4}, "mean_difference": -0.291, "mean_absolute_difference_as_percent_of_the_mean_size": 23.6, "mean_absolute_difference_in_changes_between_members_as_percent_of_their_mean_size": 57.0}, "BEEF-vdW against rev-vdW-DF2": {"on_each_member's_sign": {"agree": 7, "disagree": 0}, "on_each_pair's_order": {"agree": 15, "disagree": 0, "too_close_to_tell": 6}, "mean_difference": 0.391, "mean_absolute_difference_as_percent_of_the_mean_size": 31.7, "mean_absolute_difference_in_changes_between_members_as_percent_of_their_mean_size": 67.6}}}, {"quantity": "the change of work function, in eV", "methods_and_checks": ["Plane-wave PAW DFT in VASP 6.6.1, at 0 K with no vibrations. rev-vdW-DF2 relaxed the structures, and r²SCAN+rVV10, optB88-vdW and BEEF-vdW are single points on those. These calculations missed our marks against measured monolayers, as their changes of work function are off by 69 to 87%, mostly too negative, and their energies are unchecked. A second, harder search of 55 random layers found a packing over 0.1 eV lower for 3 of them, by up to 0.3 eV (16%). It moved their changes of work function, which depend strongly on the packing, by about 0.14 eV (12%) on average, and by up to 1.6 eV."], "members": [{"member": "R = 1H,1H,2H,2H-perfluorohexyl", "rev-vdW-DF2": 0.96, "r²SCAN+rVV10": 1.05, "optB88-vdW": 0.97, "BEEF-vdW": 1.18}, {"member": "R = pentafluorophenyl", "rev-vdW-DF2": 0.91, "r²SCAN+rVV10": 0.97, "optB88-vdW": 1.0, "BEEF-vdW": 1.15}, {"member": "R = phenyl", "rev-vdW-DF2": -0.38, "r²SCAN+rVV10": -0.29, "optB88-vdW": -0.34, "BEEF-vdW": -0.17}, {"member": "R = benzyl", "rev-vdW-DF2": -0.89, "r²SCAN+rVV10": -0.85, "optB88-vdW": -0.85, "BEEF-vdW": -0.69}, {"member": "R = 1H,1H,2H,2H-perfluorodecyl", "rev-vdW-DF2": 1.02, "r²SCAN+rVV10": 1.11, "optB88-vdW": 1.06, "BEEF-vdW": 1.23}, {"member": "R = 12,12,12-trifluorododecyl", "rev-vdW-DF2": 0.41, "r²SCAN+rVV10": 0.5, "optB88-vdW": 0.45, "BEEF-vdW": 0.62}, {"member": "R = biphenyl-4-yl", "rev-vdW-DF2": -0.46, "r²SCAN+rVV10": -0.36, "optB88-vdW": -0.43, "BEEF-vdW": -0.24}], "agreement": {"margin": 0.3, "all methods": {"on_each_member's_sign": {"agree": 5, "disagree": 0, "too_close_to_tell": 2}, "on_each_pair's_order": {"agree": 17, "disagree": 0, "too_close_to_tell": 4}}, "r²SCAN+rVV10 against rev-vdW-DF2": {"on_each_member's_sign": {"agree": 6, "disagree": 0, "too_close_to_tell": 1}, "on_each_pair's_order": {"agree": 17, "disagree": 0, "too_close_to_tell": 4}, "mean_difference": 0.08, "mean_absolute_difference_as_percent_of_the_mean_size": 11.1, "mean_absolute_difference_in_changes_between_members_as_percent_of_their_mean_size": 2.4}, "optB88-vdW against rev-vdW-DF2": {"on_each_member's_sign": {"agree": 7, "disagree": 0}, "on_each_pair's_order": {"agree": 17, "disagree": 0, "too_close_to_tell": 4}, "mean_difference": 0.0414, "mean_absolute_difference_as_percent_of_the_mean_size": 5.8, "mean_absolute_difference_in_changes_between_members_as_percent_of_their_mean_size": 2.6}, "BEEF-vdW against rev-vdW-DF2": {"on_each_member's_sign": {"agree": 5, "disagree": 0, "too_close_to_tell": 2}, "on_each_pair's_order": {"agree": 17, "disagree": 0, "too_close_to_tell": 4}, "mean_difference": 0.216, "mean_absolute_difference_as_percent_of_the_mean_size": 30.0, "mean_absolute_difference_in_changes_between_members_as_percent_of_their_mean_size": 1.5}}}]}